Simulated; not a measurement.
{"step": "CHNH* → HCN* + H*", "face": "RuAl(110)", "method": "r²SCAN+rVV10 single points in two plane-wave PAW programs, our DFT code and VASP 6.6.1 (at 600 eV, mostly on its GW or hard potentials, with real-space projectors and from a rough start in RPBE), on a saddle and the minima on its two sides, as rev-vdW-DF2 made them from a learned potential's path. They share the slab of 64 atoms, the k-mesh and the smearing. Both values are without spin, so that they can be compared. rev-vdW-DF2 found no moment at the saddle, though r²SCAN may have a lower, magnetic state. The minima needn't be the lowest states of the reactants and products, and a star marks what is adsorbed. This tests the programs, and says nothing of the functional's own error.", "bonded": {"before": "C to 2 Ru; N to 1 Al and 1 Ru", "top": "C to 1 Al and 2 Ru; N to 1 Al and 1 Ru; H to 1 Ru", "after": "C to 1 Al and 2 Ru; N to 1 Al and 2 Ru; H to 2 Ru"}, "top_above_the_minimum_before_it_eV": {"our DFT code": 1.244, "VASP": 1.243, "difference": "0.001 eV, 0.1% of their mean size"}, "top_above_the_minimum_after_it_eV": {"our DFT code": 1.563, "VASP": 1.563, "difference": "0.000 eV, 0.0% of their mean size"}, "run_times": ["r²SCAN+rVV10 single point on a slab in our DFT code, with a search for lower electronic states, 3 runs (68 atoms): 123 to 220 s each on 16 vCPUs (Intel Xeon)."]}